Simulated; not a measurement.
{"formula": "La3Mg2Bi6", "space_group": "C2/m", "property": "Bader charges", "method": {"name": "r²SCAN+rVV10, with Bader's analysis of the density", "program": "our DFT code", "known_error": "In our tests on over 100 crystals, our DFT code's and VASP's mean charges of an element differed by 0.01 e in the median, and by about 0.3 e at most, in perchlorates, where our DFT code's match a calculation with all the electrons."}, "notes": ["Sites are numbered by element in the order of the structure's list, and are given only where an element's atoms differ by 0.05 e or more.", "A Bader charge is not an oxidation state: in a salt it's usually smaller, and in an alloy it also counts how the atoms share the space.", "Our own script averages the atoms' charges, and gives any maximum of the density on a bond between two like atoms of a non-metal or metalloid to those atoms.", "Electrons between the atoms, as in an electride, count as an atom's unless the density has a maximum there.", "The values leave out spin–orbit coupling."], "values": {"mean_charges_e": {"La": 1.5, "Mg": 1.47, "Bi": -1.24}, "charges_of_unlike_sites_e": {"Bi1": -0.61, "Bi2": -0.61, "Bi3": -0.61, "Bi4": -1.92, "Bi5": -1.92, "Bi6": -1.75, "Bi7": -0.62}, "mean_basin_volumes_Å3": {"La": 25.0, "Mg": 8.6, "Bi": 42.8}}, "structure": {"cell": {"a": 23.061, "b": 4.528, "c": 13.653, "beta": 101.36}, "sites": [["La", "4i", 0.1106, 0, 0.865], ["La", "4i", 0.1123, 0, 0.5433], ["La", "4i", 0.1142, 0, 0.2042], ["Mg", "4i", 0.2515, 0, 0.094], ["Mg", "4i", 0.2518, 0, 0.4065], ["Bi", "2a", 0, 0, 0], ["Bi", "2d", 0, 0.5, 0.5], ["Bi", "4i", 0.0031, 0, 0.3347], ["Bi", "4i", 0.3319, 0, 0.609], ["Bi", "4i", 0.3326, 0, 0.9466], ["Bi", "4i", 0.337, 0, 0.2781], ["Bi", "4i", 0.4977, 0, 0.8326]], "relaxed_in": "r²SCAN+rVV10", "starting_structure": "a guess, made by putting other elements into another crystal's structure, and relaxing or resizing it with learned potentials"}, "ground_state": {"method": "r²SCAN+rVV10", "program": "our DFT code", "energy_above_hull_meV_per_atom": 0, "magnetic_order": "none"}, "run_times": {"this_property": ["Our DFT code, r²SCAN+rVV10 single point with Bader charges (22 atoms, 144 k-points): 73 s on 16 vCPUs (Intel Xeon)."]}}